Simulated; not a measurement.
{"reaction": "Ru(EtCp)2 + Si(OH)(NH2)3 → Ru(OSi(NH2)3)(EtCp) + EtCpH", "site": "Si(OH)(NH2)3 stands for a silanol on nitride. The surface is silicon nitride.", "what": "Exchange. It breaks Ru–C and H–O, and makes Ru–O and H–C.", "abbreviations": {"EtCpH": "1-ethylcyclopentadiene, C7H10", "EtCp": "ethylcyclopentadienyl, C7H9"}, "about": "In area-selective deposition, unwanted growth often starts at a few sites or flaws of the surface that should stay bare. This is one first reaction at such a site, of a precursor, a fragment of one, an inhibitor, a co-reactant or a by-product. The second reactant is a small molecule that stands for one site of a surface, and its other groups only cap the bonds that would go on into the solid. It's free in the gas, so it lacks the solid's stiffness, crowding and neighbouring sites, and a cap that bends round and binds can set a value or a trend. Each molecule is taken as a monomer, though some dimerise, as many of Al's do. The entropies and rates are those of two free molecules, so they don't give a chance of sticking to a surface. The reaction was listed by rule, so the same pair may react faster in another way, and its molecules may never have been made. A complex may be held by a cap, and needn't be the lowest. Formulas show which atoms were joined at the start, and no multiple bonds.", "method": {"program": "PySCF 2.15.1, in Gaussian basis sets with density fitting. Elements beyond Kr have scalar-relativistic core potentials, and lighter ones no relativity.", "search": "The learned potential OrbMol-v2 searched each molecule's shapes, conformers and spins. It sought the path from random guesses with the bonds half made, and by drawing the free molecules together, and followed each saddle down on both sides. Isomers of one complex are taken to interconvert freely.", "structures": "The lowest few forms of each molecule and the lowest path's saddles were relaxed in ωB97X-D3(BJ), in def2-TZVP with def2-SVP on C and H. So were that path's intermediates, and the reactants' complex and the deepest one where the potential binds them by over 34 kJ/mol, in one whole spin. That functional also gave the harmonic vibrations (by finite differences), the dipoles, the Mayer bond orders and the Hirshfeld charges, whose free atoms are spherical, spin-restricted Hartree–Fock ones.", "energies": "Single points on those structures in def2-TZVPD, with no counterpoise correction. ωB97M-V is the main method, and each molecule has the spin that is lowest in it. Open shells are unrestricted, and so is a singlet saddle, pair's complex or molecule with a partly filled d shell, where ωB97X-D3(BJ) finds that lower. Those states were tested for stability only in that functional, from which the others start. The d⁰ molecules of Cr, Ru and Os were tested too, unless a doubt says otherwise, but are taken as open shells only where all four functionals prefer that by 8 kJ/mol or more, since exact exchange favours it. Other singlet molecules are restricted and untested. r²SCAN has no exact exchange, and usually puts barriers too low. Spin–orbit coupling is left out, but for the levels of free O, OH and halogen atoms, which are from separate first-order PBE0 runs in our DFT code.", "thermal_terms": "Ideal gases at 1 bar, of rigid rotors with unscaled harmonic vibrations, each in one conformer. The entropy of modes under about 100 cm⁻¹ is damped by Grimme's formula. All the methods share these terms.", "rates": "Transition-state theory from the free reactants over each saddle, with Eckart's tunnelling. That is in series with their meeting, as hard spheres 5 Å across, and with the products' parting, by detailed balance with such a meeting (or for a single product, with its falling apart at kT/h). They're forward rates, in the limit of high pressure, with any complex in a steady state. An error of 10 kJ/mol changes one eightfold at 300 °C. The shared entropies' error can be tenfold too, and isn't in the spread."}, "known_errors": ["Against measurements on small molecules, ωB97M-V missed three of our five marks. Its reaction enthalpies are off by 7 kJ/mol on average (8%) in 27 cases with no transition metal, which passed, and by 20 (24%) in 14 with one, which missed. Its 16 rates of abstraction are off threefold on average, which passed. Its 12 other rates are off twentyfold, and their changes between like cases by 106%, which missed. The worst are its only two of transition metals: Ti(NMe2)4 with NH3 is ten million times too slow, for no known reason, and Fe(CO)4 with H2, which changes spin, 20,000 times too fast. Its 20 activation energies are off by 7 kJ/mol (42%), which missed. In that order CCSD(T), which lacks that Ti case, is off by 6%, 16%, elevenfold, eightfold and 21%. Four more cases have no calculated rate. Nearly all the rates are of silanes and germanes, and none is of Mo, W, Ru, Rh or Ir, nor of an exchange between centres, a silylation, an addition to an oxo or a transfer of O.", "In 47 random cases with a rate, most of them small, a separate search from other random starts gave one over ten times higher in 1 (2%), by 300,000 times, and over ten times lower in 2.", "DFT refines only the potential's lowest saddle for a stage, unless that fails. ", "No site's model was checked against a measurement on a surface. So a small difference between two sites may be chance."], "molecules": {"Ru(EtCp)2": {"spin": "singlet", "reacting_bonds": ["Ru–C 2.16 Å, order 0.49; summed over that group's 5 donor atoms, 2.42"], "charges_e": ["Ru +0.30"], "dipole_D": 0.2, "symmetry_number": 2}, "Si(OH)(NH2)3": {"spin": "singlet", "reacting_bonds": ["H–O 0.96 Å, order 0.94"], "dipole_D": 1.44, "symmetry_number": 1}, "Ru(OSi(NH2)3)(EtCp)": {"spin": "singlet", "reacting_bonds": ["Ru–O 2.02 Å, order 0.55"], "charges_e": ["Ru +0.34"], "dipole_D": 2.64, "symmetry_number": 1}, "EtCpH": {"spin": "singlet", "reacting_bonds": ["H–C 1.11 Å, order 0.92"], "dipole_D": 0.76, "symmetry_number": 1}}, "reaction_enthalpy_at_298_K_kJ_mol": {"ωB97M-V": 199.8, "PW6B95-D3(BJ)": 201.7, "PBE0-D3(BJ)": 201.1, "r²SCAN-D4": 188.6, "range": "13.1 kJ/mol, 7% of their mean size", "signs": "agree"}, "of_which_zero_point_kJ_mol": -1.7, "reaction_entropy_at_298_K_J_mol_K": 16.2, "ωB97M-V_reaction_free_energy_at_1_bar_kJ_mol": {"100 °C": 194.2, "200 °C": 193.3, "300 °C": 192.7, "400 °C": 192.3}, "paths": [{"whole_spin": "singlet", "tries": 200, "path": "The lowest found. A lower one may exist.", "stages": [{"saddle_between": "the reactants' complex and the products' complex, by descents on the potential, whose saddle is like this one", "imaginary_mode_cm-1": "1376i", "enthalpy_over_the_free_reactants_at_298_K_kJ_mol": {"ωB97M-V": 165.2, "PW6B95-D3(BJ)": 169.1, "PBE0-D3(BJ)": 154.9, "r²SCAN-D4": 141.4, "range": "27.7 kJ/mol, 18% of their mean size", "signs": "agree"}, "of_which_zero_point_kJ_mol": -9.0, "entropy_at_298_K_J_mol_K": -200.6, "parting": ["Ru–C 2.40 Å, order 0.41; summed over that group's 5 donor atoms, 0.87", "H–O 1.21 Å, order 0.41"], "forming": ["Ru–O 2.19 Å, order 0.34", "H–C 1.41 Å, order 0.49"], "other_bonds_between_the_two": ["Ru–N 2.18 Å, order 0.42"], "charge_on_the_first_reactants_atoms_e": -0.01, "structure_Å": "Ru 0.00 0.00 0.00; C 0.60 0.20 -3.70; H 1.27 -0.65 -3.86; H 1.08 0.89 -2.99; H 0.48 0.72 -4.67; C -0.76 -0.24 -3.16; H -1.43 0.62 -3.08; H -1.24 -0.94 -3.87; C -0.69 -0.92 -1.81; C 0.41 -1.67 -1.30; H 1.34 -1.88 -1.81; C 0.05 -2.13 0.02; H 0.68 -2.71 0.69; C -1.27 -1.67 0.31; H -1.83 -1.87 1.23; C -1.73 -0.91 -0.82; H -2.71 -0.44 -0.94; C 2.45 4.24 3.16; H 2.93 3.64 3.94; H 2.73 5.30 3.31; H 1.36 4.16 3.31; C 2.86 3.76 1.77; H 3.95 3.88 1.65; H 2.41 4.40 0.99; C 2.52 2.32 1.48; C 1.87 1.42 2.30; H 1.51 1.62 3.31; C 1.77 0.14 1.62; H 1.57 -0.81 2.13; C 2.42 0.27 0.37; H 2.75 -0.54 -0.27; C 2.80 1.66 0.21; H 3.60 1.98 -0.47; N -2.14 2.81 -0.97; H -2.24 2.31 -1.84; H -2.86 3.49 -0.81; Si -0.75 2.68 0.00; N -0.51 4.21 0.72; H -0.44 5.03 0.14; H 0.11 4.29 1.52; N -0.97 1.47 1.28; H -0.43 1.62 2.12; H -1.93 1.26 1.51; O 0.45 1.97 -0.84; H 1.60 2.01 -0.44"}], "lowest_complexes_found": [{"what": "the reactants' complex", "enthalpy_over_the_free_reactants_at_298_K_kJ_mol": {"ωB97M-V": -34.6, "PW6B95-D3(BJ)": -33.0, "PBE0-D3(BJ)": -35.2, "r²SCAN-D4": -33.9, "range": "2.2 kJ/mol, 6% of their mean size", "signs": "agree"}, "entropy_at_298_K_J_mol_K": -180.9, "parting": ["Ru–C 2.16 Å, order 0.49; summed over that group's 5 donor atoms, 2.44", "H–O 0.97 Å, order 0.88"], "forming": ["Ru–O 3.67 Å, order 0.00", "H–C 2.57 Å, order 0.02"], "charge_on_the_first_reactants_atoms_e": 0.02}]}], "rates": {"°C": [100, 200, 300, 400], "log10_rate_constant_cm3_per_molecule_and_s": {"ωB97M-V": [-40.1, -35.1, -31.8, -29.5], "PW6B95-D3(BJ)": [-40.6, -35.5, -32.2, -29.8], "PBE0-D3(BJ)": [-38.7, -34.0, -30.9, -28.7], "r²SCAN-D4": [-36.8, -32.5, -29.7, -27.7], "range": [3.8, 3.0, 2.5, 2.1]}, "ωB97M-V_log10_chance_per_collision": [-30.5, -25.6, -22.3, -20.1], "ωB97M-V_limited_at_300_°C_by": "a saddle", "ωB97M-V_tunnelling_factor_at_the_highest_saddle": [1.0, 1.0, 1.0, 1.0]}, "doubts": ["Some of these results are doubtful; see the notes after them."], "notes_on_the_results": {"doubts": ["In the product the new group has bent back and binds the metal again (Ru–N 2.20 Å, order 0.39), which lowers its enthalpy and entropy. A surface may not allow that, unless it's by a neighbouring group of the site itself.", "The highest saddle is also held by another of the model's groups (Ru–N 2.18 Å, order 0.42). Unless that is a neighbouring group of the site itself, a surface may not offer it, so the saddle may lie too low.", "On the potential the singlet saddle's descent towards the reactants stops in a strained form, about 149 kJ/mol over them. The way between the two wasn't sought, so the barrier may be higher."]}, "run_times": ["search over shapes, conformers and spins, with the learned potential OrbMol-v2, 2 runs (28 to 33 atoms): 272 to 310 s each on 16 vCPUs (AMD EPYC).", "ωB97X-D3(BJ) relaxations and vibrations, and single points in four functionals, in PySCF, 2 runs (28 to 33 atoms): 4,807 to 6,137 s each on 16 vCPUs (AMD EPYC, Intel Xeon).", "search over shapes, conformers and spins, with the learned potential OrbMol-v2, 2 runs (12 to 17 atoms): 25 to 39 s each on 4 vCPUs (AMD EPYC, Intel Xeon).", "ωB97X-D3(BJ) relaxations and vibrations, and single points in four functionals, in PySCF (12 atoms): 212 s on 8 vCPUs (AMD EPYC).", "ωB97X-D3(BJ) relaxations and vibrations, and single points in four functionals, in PySCF (17 atoms): 633 s on 4 vCPUs (AMD EPYC).", "search for a reaction's path, with the learned potential OrbMol-v2 (45 atoms): 2,743 s on 16 vCPUs (AMD EPYC).", "ωB97X-D3(BJ) saddle search and vibrations, and single points in four functionals, in PySCF (45 atoms): 14,749 s on 32 vCPUs (Intel Xeon).", "ωB97X-D3(BJ) relaxation of a complex, its vibrations, and single points in four functionals, in PySCF (45 atoms): 17,546 s on 32 vCPUs (Intel Xeon).", "search for a reaction's path, with the learned potential OrbMol-v2 (45 atoms): 2,863 s on 32 vCPUs (AMD EPYC).", "search for forms with a further donor on the metal, with the learned potential OrbMol-v2 (28 atoms): 44 s on 8 vCPUs (Intel Xeon)."]}